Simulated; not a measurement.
{"formula": "BeS", "space_group": "P6_3mc", "property": "effective masses", "method": {"name": "r²SCAN without spin–orbit coupling or phonons, as the bare bands' conductivity masses, averaged over each edge's carriers at 300 K", "program": "The DFT code and BoltzTraP2 26.3.1", "known_error": "In our tests against HSE06 with spin–orbit coupling, r²SCAN's mean masses were 8% off for the electrons of 12 semiconductors and 13% off for the holes of nine, which were mostly too light."}, "notes": ["A carrier's mass is the harmonic mean over directions.", "The distance to the next band is the least at one k-point, among the states within 0.1 eV of the edge.", "The remaining notes are on the crystal's structure and ground state.", "The gap in r²SCAN is typically 20 to 30% too narrow, by our tests."], "values": {"electron_mass_mₑ": 0.54, "electron_masses_by_direction_mₑ": {"in the ab plane": 0.4, "along c": 1.7}, "electron_density_of_states_mass_mₑ": 1.1, "effective_density_of_conduction_states_at_300_K_per_cm3": 2.9e+19, "conduction_bottom_at": "M", "distance_to_the_next_conduction_band_eV": 0.0, "hole_mass_mₑ": 1.2, "hole_masses_by_direction_mₑ": {"in the ab plane": 1.1, "along c": 1.5}, "hole_density_of_states_mass_mₑ": 1.9, "effective_density_of_valence_states_at_300_K_per_cm3": 6.8e+19, "valence_top_at": "Γ", "distance_to_the_next_valence_band_eV": 0.0}, "structure": {"cell": {"a": 3.442, "c": 56.259}, "sites": [["Be", "2a", 0, 0, 0], ["Be", "2a", 0, 0, 0.1499], ["Be", "2a", 0, 0, 0.2999], ["Be", "2b", "1/3", "2/3", 0.05], ["Be", "2b", "1/3", "2/3", 0.1999], ["Be", "2b", "1/3", "2/3", 0.3498], ["Be", "2b", "1/3", "2/3", 0.45], ["Be", "2b", "1/3", "2/3", 0.6], ["Be", "2b", "1/3", "2/3", 0.7499], ["Be", "2b", "1/3", "2/3", 0.8999], ["S", "2a", 0, 0, 0.0375], ["S", "2a", 0, 0, 0.1874], ["S", "2a", 0, 0, 0.3373], ["S", "2b", "1/3", "2/3", 0.0875], ["S", "2b", "1/3", "2/3", 0.2374], ["S", "2b", "1/3", "2/3", 0.3873], ["S", "2b", "1/3", "2/3", 0.4875], ["S", "2b", "1/3", "2/3", 0.6374], ["S", "2b", "1/3", "2/3", 0.7874], ["S", "2b", "1/3", "2/3", 0.9375]], "relaxed_in": "r²SCAN", "starting_structure": "a guess, made by putting other elements into another crystal's structure, and relaxing or resizing it with learned potentials"}, "ground_state": {"method": "r²SCAN", "program": "dft", "energy_above_hull_meV_per_atom": 0, "magnetic_order": "none"}, "notes_on_the_results": {"notes": ["Two bands meet at the valence top."]}, "run_times": {"this_property": ["r²SCAN single point with band energies, 6 runs (40 atoms, 49 k-points): from 17 s (bands at 19 k-points) to 2.1 min (bands at 320 k-points) on 16 vCPUs (AMD EPYC), summing to 6.6 min.", "BoltzTraP2, band interpolation and Boltzmann transport (40 atoms, 25 bands, 225 irreducible k-points): 21 s on 4 vCPUs (Intel Xeon).", "Together these used 1.8 vCPU-hours."]}}